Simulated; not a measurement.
{"formula": "SrCuN", "space_group": "C2/c", "property": "orbital make-up of the electronic states", "method": {"name": "r²SCAN, with Löwdin's projections of the states", "program": "our DFT code", "known_error": "In our tests on 61 crystals, our DFT code and VASP agreed within 0.05 eV on a centre and 1 point on a share nine times in ten, but another choice of orbitals often changes a share by 10 to 60% of itself, and typically moves a centre by 0.1 eV, or by 0.3 for an early metal's d and 0.7 for a metal's p."}, "notes": ["Our DFT code projects the states on free atoms' orbitals, made orthogonal by Löwdin's method, and our own script averages over energy, so counts and shares are approximate.", "A shell's centre is the mean energy of the middle 80% of its filled states, over all its element's atoms, and its marks are the means around their 10% and 90% points. Its count includes its share of the bonds, so a formally empty shell has one too.", "What a shell has below the lowest energy that is counted, as in the 2s bands of N, O and F, is left out, so its count can be short.", "Energies are from the valence-band top, and states are counted down to −12 eV. A shell may have gaps between its marks, so its centre is a mean and needn't be a level. Weight in a distant band can pull a mark far out, and the centre too.", "The shares of the highest filled and the lowest empty state are means over any states that are degenerate with them. Those within 0.3 eV can differ, since a flatter band nearby can outweigh that state.", "The rest of the states lies in shells that aren't named, such as most elements' outer s, or in no orbital, as between the atoms. Most metals' empty p shells aren't projected on, so their neighbours' counts and shares take in part of that weight.", "The empty d shell of Sr is projected on for the shares, and not for the counts.", "The d shell of Sr is wide enough to take in part of the neighbours' states, so its weight in the filled states can be too high."], "values": {"filled_shells": {"Cu 3d": {"electrons_per_atom": 9.5, "centre_eV": -2.89, "lower_mark_eV": -4.3, "upper_mark_eV": -1.3}, "N 2p": {"electrons_per_atom": 4.7, "centre_eV": -2.69, "lower_mark_eV": -5.0, "upper_mark_eV": -0.4}}, "shares_within_0.3_eV_of_the_valence_band_top_percent": {"N 2p": 49, "Cu 3d": 37, "Sr 4d": 9, "the rest": 5}, "shares_within_0.3_eV_of_the_conduction_band_bottom_percent": {"Sr 4d": 66, "N 2p": 7, "Cu 3d": 4, "the rest": 23}, "shares_of_the_highest_filled_state_percent": {"N 2p": 47, "Cu 3d": 39, "Sr 4d": 5, "the rest": 9}, "shares_of_the_lowest_empty_state_percent": {"Sr 4d": 74, "N 2p": 2, "Cu 3d": 1, "the rest": 24}}, "structure": {"cell": {"a": 13.924, "b": 5.345, "c": 8.946, "beta": 103.41}, "sites": [["Sr", "4e", 0, 0.2719, 0.25], ["Sr", "8f", 0.1682, 0.2366, 0.6262], ["Cu", "4c", 0.25, 0.25, 0], ["Cu", "8f", 0.0723, 0.2448, 0.9333], ["N", "4a", 0, 0, 0], ["N", "8f", 0.1615, 0.4797, 0.884]], "relaxed_in": "r²SCAN", "starting_structure": "a guess, made by putting other elements into another crystal's structure, and relaxing or resizing it with learned potentials"}, "ground_state": {"method": "r²SCAN", "program": "our DFT code", "energy_above_hull_meV_per_atom": 0, "magnetic_order": "none"}, "notes_on_the_results": {"notes": ["The remaining notes are on the crystal's structure and ground state.", "At its size, the gap in r²SCAN is typically 20 to 40% too narrow, by our tests, and can be under half the real one."]}, "run_times": {"this_property": ["Our DFT code, r²SCAN single point with density of states, 2 runs (18 atoms, 144 k-points, 847-point k-mesh for the density of states): 40 to 63 s each on 16 vCPUs (AMD EPYC).", "Of these, the runs added for the analysis of the shells (methods run: r²SCAN) used 17 vCPU-minutes.", "Of these, the runs added for the analysis of the band edges (methods run: r²SCAN) used 11 vCPU-minutes.", "A calculation may also rest on runs that weren't added for it."]}}